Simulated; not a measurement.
{"reaction": "Hf(CH3O)4 + F → Hf(CH3O)3(HCHO) + HF", "what": "Abstraction in the gas: F takes H from C.", "about": "One reaction of two uncharged molecules in the gas. The first is a precursor for atomic layer or chemical vapour deposition, a fragment of one or the product of its earlier exchanges, and the other a co-reactant, etchant, by-product or radical that it may meet. Such reactions run where doses overlap, and are only analogues of those on a surface. The reaction was listed by rule, so the same pair may react faster in another way, and its molecules may never have been made. Each is taken as a monomer, though some, such as BH3 and many of Al's, dimerise. Formulas show which atoms are joined, and no multiple bonds.", "method": {"program": "PySCF 2.15.1, in Gaussian basis sets with density fitting. Elements beyond Kr have scalar-relativistic core potentials, and lighter ones no relativity.", "search": "The learned potential OrbMol-v2 searched each molecule's shapes, conformers and spins. It sought the path from random guesses with the bonds half made, and by drawing the free molecules together, and followed each saddle down on both sides. Isomers of one complex are taken to interconvert freely.", "structures": "The lowest few forms of each molecule and the lowest path's saddles were relaxed in ωB97X-D3(BJ), in def2-TZVP with def2-SVP on C and H. So were that path's intermediates, and the reactants' complex and the deepest one where the potential binds them by over 34 kJ/mol, in one whole spin. That functional also gave the harmonic vibrations (by finite differences), the dipoles, the Mayer bond orders and the Hirshfeld charges, whose free atoms are spherical, spin-restricted Hartree–Fock ones.", "energies": "Single points on those structures in def2-TZVPD, with no counterpoise correction. ωB97M-V is the main method, and each molecule has the spin that is lowest in it. Open shells are unrestricted, and so is a singlet saddle, pair's complex or molecule with a partly filled d shell, where ωB97X-D3(BJ) finds that lower. Those states were tested for stability only in that functional, from which the others start. The d⁰ molecules of Cr, Ru and Os were tested too, unless a doubt says otherwise, but are taken as open shells only where all four functionals prefer that by 8 kJ/mol or more, since exact exchange favours it. Other singlet molecules are restricted and untested. r²SCAN has no exact exchange, and usually puts barriers too low. Spin–orbit coupling is left out, but for the levels of free O, OH and halogen atoms, which are from separate first-order PBE0 runs in our DFT code.", "thermal_terms": "Ideal gases at 1 bar, of rigid rotors with unscaled harmonic vibrations, each in one conformer. The entropy of modes under about 100 cm⁻¹ is damped by Grimme's formula. All the methods share these terms.", "rates": "Transition-state theory from the free reactants over each saddle, with Eckart's tunnelling. That is in series with their meeting, as hard spheres 5 Å across, and with the products' parting, by detailed balance with such a meeting (or for a single product, with its falling apart at kT/h). They're forward rates, in the limit of high pressure, with any complex in a steady state. An error of 10 kJ/mol changes one eightfold at 300 °C. The shared entropies' error can be tenfold too, and isn't in the spread."}, "known_errors": ["Against measurements on small molecules, ωB97M-V missed three of our five marks. Its reaction enthalpies are off by 7 kJ/mol on average (8%) in 27 cases with no transition metal, which passed, and by 20 (24%) in 14 with one, which missed. Its 16 rates of abstraction are off threefold on average, which passed. Its 12 other rates are off twentyfold, and their changes between like cases by 106%, which missed. The worst are its only two of transition metals: Ti(NMe2)4 with NH3 is ten million times too slow, for no known reason, and Fe(CO)4 with H2, which changes spin, 20,000 times too fast. Its 20 activation energies are off by 7 kJ/mol (42%), which missed. In that order CCSD(T), which lacks that Ti case, is off by 6%, 16%, elevenfold, eightfold and 21%. Four more cases have no calculated rate. Nearly all the rates are of silanes and germanes, and none is of Mo, W, Ru, Rh or Ir, nor of an exchange between centres, a silylation, an addition to an oxo or a transfer of O.", "In 47 random cases with a rate, most of them small, a separate search from other random starts gave one over ten times higher in 1 (2%), by 300,000 times, and over ten times lower in 2.", "DFT refines only the potential's lowest saddle for a stage, unless that fails. "], "molecules": {"Hf(CH3O)4": {"spin": "singlet", "reacting_bonds": ["C–H 1.10 Å, order 0.98"], "charges_e": ["Hf +0.88", "C -0.03"], "dipole_D": 0.02, "symmetry_number": 12}, "F": {"spin": "doublet", "dipole_D": 0.0, "symmetry_number": 1}, "Hf(CH3O)3(HCHO)": {"spin": "doublet", "charges_e": ["Hf +0.89"], "dipole_D": 1.38, "symmetry_number": 1}, "HF": {"spin": "singlet", "reacting_bonds": ["F–H 0.93 Å, order 0.97"], "charges_e": ["F -0.22"], "dipole_D": 1.9, "symmetry_number": 1}}, "reaction_enthalpy_at_298_K_kJ_mol": {"ωB97M-V": -168.4, "PW6B95-D3(BJ)": -170.9, "PBE0-D3(BJ)": -170.9, "r²SCAN-D4": -182.4, "range": "14.0 kJ/mol, 8% of their mean size", "signs": "agree"}, "of_which_zero_point_kJ_mol": -14.1, "reaction_entropy_at_298_K_J_mol_K": 52.5, "ωB97M-V_reaction_free_energy_at_1_bar_kJ_mol": {"100 °C": -188.2, "200 °C": -193.9, "300 °C": -199.8, "400 °C": -205.9}, "paths": [{"whole_spin": "doublet", "tries": 224, "path": "The lowest found. A lower one may exist.", "stages": [{"saddle_between": "the reactants' complex and the products' complex, by descents on the potential, whose saddle is like this one", "imaginary_mode_cm-1": "418i", "enthalpy_over_the_free_reactants_at_298_K_kJ_mol": {"ωB97M-V": -180.4, "PW6B95-D3(BJ)": -182.9, "PBE0-D3(BJ)": -185.2, "r²SCAN-D4": -214.6, "range": "34.2 kJ/mol, 18% of their mean size", "signs": "agree"}, "of_which_zero_point_kJ_mol": -8.6, "entropy_at_298_K_J_mol_K": -130.8, "parting": ["C–H 1.32 Å, order 0.58"], "forming": ["F–H 1.28 Å, order 0.33"], "other_bonds_between_the_two": ["Hf–F 2.16 Å, order 0.48"], "charge_on_the_first_reactants_atoms_e": 0.21, "spin_on_them": 0.9, "structure_Å": "Hf 0.00 0.00 0.00; C 0.69 -2.12 -2.39; H 0.15 -2.10 -3.35; H 0.62 -3.14 -1.97; H 1.75 -1.90 -2.59; O 0.14 -1.18 -1.51; C -2.90 0.62 -0.79; H -3.88 1.06 -0.51; H -2.85 0.19 -1.81; H -1.97 1.54 -0.98; O -2.22 0.01 0.16; C 2.82 1.70 0.31; H 2.58 2.72 -0.02; H 3.64 1.32 -0.34; H 3.20 1.74 1.34; O 1.71 0.87 0.22; C -0.78 -1.78 2.58; H -0.47 -1.51 3.61; H -0.59 -2.86 2.44; H -1.87 -1.61 2.49; O -0.08 -1.02 1.64; F -0.73 1.83 -0.87"}], "lowest_complexes_found": [{"what": "the reactants' complex", "enthalpy_over_the_free_reactants_at_298_K_kJ_mol": {"ωB97M-V": -226.3, "PW6B95-D3(BJ)": -225.7, "PBE0-D3(BJ)": -221.9, "r²SCAN-D4": -246.6, "range": "24.7 kJ/mol, 11% of their mean size", "signs": "agree"}, "entropy_at_298_K_J_mol_K": -108.9, "parting": ["C–H 1.11 Å, order 0.90"], "forming": ["F–H 2.45 Å, order 0.00"], "other_bonds_between_the_two": ["Hf–F 1.96 Å, order 0.86"], "charge_on_the_first_reactants_atoms_e": 0.32, "spin_on_them": 1.0}]}], "rates": {"°C": [100, 200, 300, 400], "log10_rate_constant_cm3_per_molecule_and_s": {"ωB97M-V": [-9.3, -9.2, -9.2, -9.2], "PW6B95-D3(BJ)": [-9.3, -9.2, -9.2, -9.2], "PBE0-D3(BJ)": [-9.3, -9.2, -9.2, -9.2], "r²SCAN-D4": [-9.3, -9.2, -9.2, -9.2], "range": [0.0, 0.0, 0.0, 0.0]}, "ωB97M-V_log10_chance_per_collision": [0.0, 0.0, 0.0, 0.0], "ωB97M-V_limited_at_300_°C_by": "the reactants' meeting, so this is only a ceiling, and the need to line up can make the real rate far lower", "ωB97M-V_tunnelling_factor_at_the_highest_saddle": [1.0, 1.0, 1.0, 1.0]}, "doubts": ["Some of these results are doubtful; see the notes after them."], "notes_on_the_results": {"doubts": ["Its highest saddle lies below the free reactants in electronic energy, where transition-state theory overstates the rate. No barrier was sought on the way into the complex before it."]}, "run_times": ["search over shapes, conformers and spins, with the learned potential OrbMol-v2, 3 runs (2 to 21 atoms): 12 to 87 s each on 4 vCPUs (AMD EPYC).", "ωB97X-D3(BJ) relaxations and vibrations, and single points in four functionals, in PySCF, 2 runs (20 to 21 atoms): 1,650 to 3,802 s each on 8 vCPUs (AMD EPYC, Intel Xeon).", "ωB97X-D3(BJ) relaxations and vibrations, and single points in four functionals, in PySCF, 2 runs (1 to 2 atoms): 7 to 10 s each on 4 vCPUs (AMD EPYC, Intel Xeon).", "search for a reaction's path, with the learned potential OrbMol-v2, 2 runs (22 atoms): 702 to 712 s each on 16 vCPUs (AMD EPYC).", "ωB97X-D3(BJ) saddle search and vibrations, and single points in four functionals, in PySCF (22 atoms): 1,849 s on 16 vCPUs (AMD EPYC).", "ωB97X-D3(BJ) relaxation of a complex, its vibrations, and single points in four functionals, in PySCF (22 atoms): 4,222 s on 16 vCPUs (AMD EPYC)."]}